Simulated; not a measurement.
{"series": "Wet etching by H₃O⁺ (hydrolysis), with 3 further water molecules: A bond on an edge of a ten-atom cage cut from silicon and capped with H, as on a (100) face", "what_changes": "the centre's groups", "about": "These values are gathered from the members' own records, and the series may have further members that aren't given here. A pair of members is compared in the methods that have both. The methods disagree on it if two put it in opposite orders, each by more than any stated margin, and it's otherwise too close to tell if one is within that margin. Signs are counted likewise. A percentage is null where the mean size is within the margin. Agreement between methods doesn't show that they're right.", "quantities": [{"quantity": "the free-energy barrier at 25 °C, in kJ/mol, as the largest rise from the separate reactants, their complex or an intermediate", "methods_and_checks": ["Each cluster is a free molecule, whose name gives the bond that breaks after a dash, or as atoms 1 and 2 of its SMILES, and one step's rate isn't a film's etch rate. The functionals' values are def2-TZVPD single points by PySCF 2.15.1, in SMD water unless another continuum is named, on B3LYP-D4's structures, which a learned potential proposed, and with B3LYP-D4's vibrations. Any CCSD(T) is Psi4 1.11's DLPNO, with MP2's correction to the basis limit and ωB97M-V's solvation. The separate reactants are the cluster alone, and the etchant with its waters, each at 1 mol/L but for water, which is pure. Every method's barrier is along the path whose top is the lowest found by ωB97M-V, though it may start from a minimum beside that path, and every method's highest free energy is on that same path, which needn't be the lowest by the other methods. These calculations missed their check against measurements. ωB97M-V's barriers are 13 kJ/mol (17%) off on average for molecules in water, and order 49 of 53 clearly different pairs rightly, but its differences are about as far off as the measured ones are large. Against films' etch rates it's 27 kJ/mol (30%) off for Si, Ge and their compounds, and 44 (54%) too low for metals' oxides. It orders only 24 of 35 clear pairs of films rightly, and wrongly makes nitride faster than silica in dilute HF, and Ge slower than Si in H₂O₂.", "H₃O⁺ has to stay beside the bond, and one of its own few waters attacks, so its barrier is probably higher than in a bath. ", "Water's own path also runs in such a bath, so a barrier above water's doesn't mean that this etchant slows the step."], "members": [{"member": "SiH₂–Si on an edge of a ten-atom cage cut from silicon and capped with H, as on a (100) face", "note": "Direct.", "PBE0-D3(BJ)": 170.8, "r²SCAN-D4": 166.2, "LC-ωPBE-D3(BJ)": 181.8, "ωB97M-V in C-PCM": 190.2}, {"member": "SiH(OH)–Si on an edge of a ten-atom cage cut from silicon and capped with H, as on a (100) face", "note": "Direct.", "PBE0-D3(BJ)": 133.6, "r²SCAN-D4": 133.0, "LC-ωPBE-D3(BJ)": 152.0, "ωB97M-V in C-PCM": 156.5}, {"member": "SiHF–Si on an edge of a ten-atom cage cut from silicon and capped with H, as on a (100) face", "note": "Associative.", "PBE0-D3(BJ)": 150.4, "r²SCAN-D4": 148.1, "LC-ωPBE-D3(BJ)": 168.7, "ωB97M-V in C-PCM": 183.3}, {"member": "Si(OH)₂–Si on an edge of a ten-atom cage cut from silicon and capped with H, as on a (100) face", "note": "Direct.", "PBE0-D3(BJ)": 117.3, "r²SCAN-D4": 115.9, "LC-ωPBE-D3(BJ)": 135.7, "ωB97M-V in C-PCM": 141.3}, {"member": "Si(OH)F–Si on an edge of a ten-atom cage cut from silicon and capped with H, as on a (100) face", "note": "Associative.", "PBE0-D3(BJ)": 121.7, "r²SCAN-D4": 117.1, "LC-ωPBE-D3(BJ)": 141.2, "ωB97M-V in C-PCM": 143.2}, {"member": "SiF₂–Si on an edge of a ten-atom cage cut from silicon and capped with H, as on a (100) face", "note": "Associative. Its record lists a doubt.", "PBE0-D3(BJ)": 136.7, "r²SCAN-D4": 133.7, "LC-ωPBE-D3(BJ)": 154.8, "ωB97M-V in C-PCM": 164.9}]}, {"quantity": "the path's highest free energy above the separate reactants at 25 °C, in kJ/mol", "methods_and_checks": ["Each cluster is a free molecule, whose name gives the bond that breaks after a dash, or as atoms 1 and 2 of its SMILES, and one step's rate isn't a film's etch rate. The functionals' values are def2-TZVPD single points by PySCF 2.15.1, in SMD water unless another continuum is named, on B3LYP-D4's structures, which a learned potential proposed, and with B3LYP-D4's vibrations. Any CCSD(T) is Psi4 1.11's DLPNO, with MP2's correction to the basis limit and ωB97M-V's solvation. The separate reactants are the cluster alone, and the etchant with its waters, each at 1 mol/L but for water, which is pure. Every method's barrier is along the path whose top is the lowest found by ωB97M-V, though it may start from a minimum beside that path, and every method's highest free energy is on that same path, which needn't be the lowest by the other methods. These calculations missed their check against measurements. ωB97M-V's barriers are 13 kJ/mol (17%) off on average for molecules in water, and order 49 of 53 clearly different pairs rightly, but its differences are about as far off as the measured ones are large. Against films' etch rates it's 27 kJ/mol (30%) off for Si, Ge and their compounds, and 44 (54%) too low for metals' oxides. It orders only 24 of 35 clear pairs of films rightly, and wrongly makes nitride faster than silica in dilute HF, and Ge slower than Si in H₂O₂.", "H₃O⁺ has to stay beside the bond, and one of its own few waters attacks, so its barrier is probably higher than in a bath. ", "Water's own path also runs in such a bath, so a barrier above water's doesn't mean that this etchant slows the step."], "members": [{"member": "SiH₂–Si on an edge of a ten-atom cage cut from silicon and capped with H, as on a (100) face", "PBE0-D3(BJ)": 170.8, "r²SCAN-D4": 166.2, "LC-ωPBE-D3(BJ)": 181.8, "ωB97M-V in C-PCM": 190.2}, {"member": "SiH(OH)–Si on an edge of a ten-atom cage cut from silicon and capped with H, as on a (100) face", "PBE0-D3(BJ)": 133.6, "r²SCAN-D4": 133.0, "LC-ωPBE-D3(BJ)": 152.0, "ωB97M-V in C-PCM": 156.5}, {"member": "SiHF–Si on an edge of a ten-atom cage cut from silicon and capped with H, as on a (100) face", "PBE0-D3(BJ)": 150.4, "r²SCAN-D4": 148.1, "LC-ωPBE-D3(BJ)": 168.7, "ωB97M-V in C-PCM": 183.3}, {"member": "Si(OH)₂–Si on an edge of a ten-atom cage cut from silicon and capped with H, as on a (100) face", "PBE0-D3(BJ)": 117.3, "r²SCAN-D4": 115.9, "LC-ωPBE-D3(BJ)": 135.7, "ωB97M-V in C-PCM": 141.3}, {"member": "Si(OH)F–Si on an edge of a ten-atom cage cut from silicon and capped with H, as on a (100) face", "PBE0-D3(BJ)": 121.7, "r²SCAN-D4": 117.1, "LC-ωPBE-D3(BJ)": 141.2, "ωB97M-V in C-PCM": 143.2}, {"member": "SiF₂–Si on an edge of a ten-atom cage cut from silicon and capped with H, as on a (100) face", "PBE0-D3(BJ)": 136.7, "r²SCAN-D4": 133.7, "LC-ωPBE-D3(BJ)": 154.8, "ωB97M-V in C-PCM": 164.9}]}]}